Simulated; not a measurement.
{"formula": "Fr4VS4", "space_group": "P4_2/nmc", "property": "magnetic ground state among collinear orders", "method": {"name": "r²SCAN+rVV10", "program": "dft", "known_error": "On insulators without a U in our tests, it told rightly whether a magnet has a net moment or is an antiferromagnet in 124 of 135, missed measured ordered moments by 0.4 μB on average, and gave an order to 9 of 22 that really have none."}, "notes": ["The moments are spins alone, and a site's is that within a sphere whose radius is about 0.4 of its atom's shortest bond.", "The values with spin–orbit coupling rest on a further run, with no atom moved and the spins started along c. All the others leave it out.", "Nearly all the compounds of Fr from which the hull is built are copies of like elements' compounds, so a missing competing phase is likelier than usual."], "caution": "Some of these results are doubtful; see the notes after them.", "values": {"magnetic_order": "ferromagnetic", "kind_of_order_is_decided_in_this_method": false, "net_moment_μB_per_formula_unit": 1.0, "magnetisation_T": 0.035, "site_moments_μB": {"V": 0.88}, "with_spin_orbit": {"sizes_of_spin_moments_μB": {"V": 0.88}, "net_spin_moment_μB_per_formula_unit": 1.0}, "without_it_on_the_same_k_points": {"sizes_of_spin_moments_μB": {"V": 0.88}, "net_spin_moment_μB_per_formula_unit": 1.0}, "list_of_orders": [{"order": "parallel spins", "energy_meV_per_magnetic_atom": 0}, {"order": "spins opposed in all of the V–V pairs at 7.26 Å and half at 7.72 Å", "energy_meV_per_magnetic_atom": 1.0}, {"order": "spins opposed in none of the V–V pairs at 7.26 Å and half at 7.72 Å", "energy_meV_per_magnetic_atom": 1.3}, {"order": "spins opposed in none of the V–V pairs at 7.26 Å and all at 7.72 Å", "energy_meV_per_magnetic_atom": 2.3}]}, "structure": {"origin_choice": 2, "cell": {"a": 9.643, "c": 7.259}, "sites": [["Fr", "8g", 0.25, 0.0339, 0.6059], ["V", "2a", 0.75, 0.25, 0.75], ["S", "8g", 0.25, 0.5559, 0.0836]], "relaxed_in": "r²SCAN+rVV10", "starting_structure": "a guess, made by putting other elements into another crystal's structure, with its cell estimated from like compounds, by learned potentials and a fit to DFT's volumes"}, "ground_state": {"method": "r²SCAN+rVV10", "program": "dft", "energy_above_hull_meV_per_atom": 0}, "notes_on_the_results": {"notes": ["By their coarse meshes of k-points, the list's energies can be several meV off.", "The magnetic order is undecided, since the lowest states are too close to rank with confidence. One of them has opposed spins and no net moment, and the values are for another.", "This is the lowest state found from five collinear starts. The list's distances and energies, per V, are from rougher runs with fewer k-points, on the structure relaxed from parallel spins. With the full k-points, and relaxed only where that promised a gain, the best other state lies 1.0 meV per V higher. The gap depends on the order: in r²SCAN+rVV10 and on the same k-points, another state, with opposed spins and no net moment, has a gap that is 0.18 eV wider. The list leaves out the state without moments, which lies at +479.", "Calculated moments can open a gap as narrow as this crystal's in one that is really a metal, as r²SCAN's do in TaSe₂, though a real gap may also be wider."]}}